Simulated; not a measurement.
{"material": "Cmcm TiSi₂(001) on P4₂/mbc PdSe(100)", "family": "metals on semiconductors and insulators", "design": {"substrate": "PdSe", "film": "TiSi2 Cmcm", "fit": 1}, "method": "One abrupt interface between two stoichiometric slabs in vacuum, at 0 K, with the film strained to the substrate. Indices are on the axes of each space group's standard setting. Each crystal was relaxed beforehand in r²SCAN+rVV10 in VASP. The learned potential PET-MAD ranked its faces and endings, and with D3 chose the arrangement, and but for magnetic metals and some other magnets set the film's thinning and inner displacements and each slab's far face, which DFT holds as they are. r²SCAN+rVV10 in our DFT code (PAW, 480 eV, dipole correction) relaxed up to 6 Å on each side of the interface, and the same atoms of each slab alone, for up to three pairs of endings. The values are those of the pair with the highest work of separation less the cost of its two cuts, which is the potential's less what the bare slabs gain in DFT. Band edges are those of the unstrained bulk crystals in HSE06, plus any spin–orbit shift from r²SCAN in VASP, lined up by the atoms' potentials in each slab's middle, and followed to the interface along any field there.", "check_against_measurements": {"summary": "The barriers were compared with published measurements on 249 pairs, whatever face was measured and with a pair's two barriers related by its measured gap, and were 0.45 eV off for electrons and 0.53 for holes (root mean square), with the largest misses on wide gaps. Their differences between two substrates under one metal beat predicting none, though for electrons only narrowly without the gaps of over 5 eV, but those between two metals on one substrate didn't: they were 0.44 eV off against 0.38, though 70% of those measured at 0.2 eV or more had the right sign. The works were compared with those of 62 pairs, mostly from liquid drops on ceramics or glass and then raised by 28% (the median by which the solid metals' calculated surface energies exceed their liquids' measured surface tensions), and were 0.76 J/m² too high on average, most of all on nitrides, SiC and diamond, and their differences were worse than predicting none (1.04 against 0.54 J/m²). The dipole is unchecked. Where two metals' barriers were calculated to differ by 0.65 eV or more, the measured difference was typically a third of that, so a ranking of metals is the calculation's, and may not hold in real contacts. The 25 electron barriers that were calculated at 0.6 eV or less, with 1.5 eV or more for holes, were 0.5 eV too low on average. About a fifth of the library was added after this comparison: most of its magnets, ordered alloys and semimetals, every crystal of over 24 atoms, and those with Pr, Nd or a noble gas. Eleven electron barriers with those metals, seven of them Cr's, were then 0.77 eV off, or 0.43 without Cr on BN, which was 2.2 eV too low. Three more were stopped unfinished.", "properties": {"electron barrier": {"bar": "missed, with an error in a change of substrate of 0.63 eV, against a bar of 0.40 and 1.31 for predicting no change", "least_change_taken_as_resolved": "0.65 eV"}, "hole barrier": {"bar": "missed, with an error in a change of substrate of 0.80 eV, against a bar of 0.40 and 1.71 for predicting no change", "least_change_taken_as_resolved": "0.8 eV"}}, "failed": {"a barrier's change between two metals on one substrate": "an error of 0.44 eV, against a bar of 0.40 and 0.38 for predicting no change", "work of separation": "an error in a change of 1.04 J/m², against a bar of 0.45 and 0.54 for predicting no change"}}, "known_limit": "Against measurements of liquid metals on crystals with a gap, this method's works of separation did worse than predicting no change. They are those of ideal, clean faces, and can be many times the measured ones, above all on diamond, SiC and nitrides.", "warnings": ["Only those faces of PdSe that have small cells were tried, so it may have one of lower energy.", "Nothing tests how far the two crystals would react in time, or whether this interface could be grown. Other faces, endings or oxygen contents can give very different values."], "caution": "Some of these results are doubtful; see the notes after them.", "substrate": {"formula": "PdSe", "space_group": "P4_2/mbc", "lattice_lengths_A": [11.649, 11.649, 7.026], "face": "(100)", "cells_in_the_ending": 1, "outer_planes_before_relaxing": "Pd, Se₂ at 0.6 Å, Pd₂ at 1.1 Å, Pd₂Se₄ at 1.5 Å", "on_the_relaxed_bare_face": "each element's outermost atom lies at a depth of 0.0 Å for Se and 0.1 Å for Pd", "hse06_gap_eV": 0.91, "r2scan_rvv10_gap_without_spin_orbit_coupling_eV": 0.36, "spin_orbit_coupling_included": true, "bare_ionisation_energy_eV": 5.96, "bare_electron_affinity_eV": 5.05}, "film": {"formula": "TiSi2", "space_group": "Cmcm", "lattice_lengths_A": [3.522, 13.501, 3.563], "face": "(001)", "cells_in_the_ending": 1, "outer_planes_before_relaxing": "TiSi₂, TiSi₂ at 1.8 Å", "on_the_relaxed_bare_face": "each element's outermost atom lies at a depth of 0.0 Å for Si and 0.2 Å for Ti", "note": "The lattice lengths are the unstrained crystal's, and the bare levels the strained film's.", "bare_work_function_eV": 4.51}, "fit": "7 cells of TiSi₂(001) on 2 of PdSe(100), with [7-10] along [01-1], in 163.7 Å² and 339 atoms; the film is strained by +1.6% and −3.2% in the plane and +0.8% along its normal", "values": {"electron_barrier_eV": 0.16, "hole_barrier_eV": 0.75, "work_of_separation_J_per_m2": 2.02, "shortest_distance_across_A": 2.3, "interface_dipole_eV": -0.7}, "standard_errors": {"work_of_separation_J_per_m2": 0.03, "electron_barrier_eV": 0.2, "hole_barrier_eV": 0.2, "interface_dipole_eV": 0.21, "shortest_distance_across_A": 0.02}, "definitions": {"electron_barrier_eV": "The substrate's conduction edge less the Fermi level.", "hole_barrier_eV": "The Fermi level less the substrate's valence edge.", "work_of_separation_J_per_m2": "The energy to part the interface into two relaxed slabs, with the film still strained.", "shortest_distance_across_A": "The shortest distance between an atom of the substrate and one of the film.", "interface_dipole_eV": "How far joining raises the film's levels against the substrate's, from where a common vacuum level puts them.", "standard_errors": "Rough allowances for tied endings, a field in a slab, charge in r²SCAN's bands or a semimetal's gap on the k-mesh. They aren't statistical, and leave out the method's own error."}, "search": ["the learned potential PET-MAD, with D3's dispersion, relaxed 32 placings of 2 pairs of endings, and has a work of separation of 2.41 J/m² for this one", "PdSe ends, before relaxing and in one cell of its face, in Pd, Se₂ at 0.6 Å, Pd₂ at 1.1 Å, Pd₂Se₄ at 1.5 Å", "TiSi₂ ends, before relaxing and in one cell of its face, in TiSi₂, TiSi₂ at 1.8 Å"], "other_endings": ["in the same DFT with PdSe ending in Pd, Pd₂Se₄ at 0.7 Å, Pd₂ at 1.1 Å, Se₂ at 1.5 Å, which ranks 0.00 J/m² behind: electron barrier 0.14 eV, hole barrier 0.77 eV, dipole −0.84 eV and work of separation 1.95 J/m², with a bare ionisation energy of 6.12 eV for PdSe and Si–Pd nearest across (its joined cell's furthest atom, of Pd, moved 0.60 Å; less sure, for charge in r²SCAN's own bands)", "another pair of endings ties with the first, in this ranking or in the potential's alone, so its values could have come first"], "bonding": "shortest distance across 2.30 Å (Si–Pd, the film's atom first); contacts within 1.17 times their covalent radii and 0.7 Å of both atoms' shortest: Si–Pd 9.2 per nm² at 2.30–2.45 Å, Si–Se 2.4 per nm² at 2.36–2.54 Å, Ti–Se 4.3 per nm² at 2.43–2.96 Å, Ti–Pd 6.7 per nm² at 2.86–3.05 Å", "structure": {"cell_A": [[7.026, 11.649, 0.0], [-7.026, 11.649, 0.0], [0.0, 0.0, 48.0]], "symbols": "Pd Se Se Pd Pd Pd Pd Se Se Se Se Pd Pd Se Se Se Se Pd Pd Pd Pd Se Se Pd Pd Se Se Pd Pd Pd Pd Se Se Se Se Pd Pd Se Se Se Se Pd Pd Pd Pd Se Se Pd Pd Se Se Pd Pd Pd Pd Se Se Se Se Pd Pd Se Se Se Se Pd Pd Pd Pd Se Se Pd Pd Se Se Pd Pd Pd Pd Se Se Se Se Pd Pd Se Se Se Se Pd Pd Pd Pd Se Se Pd Pd Se Se Pd Pd Pd Pd Se Se Se Se Pd Pd Se Se Se Se Pd Pd Pd Pd Se Se Pd Pd Se Se Pd Pd Pd Pd Se Se Se Se Pd Pd Se Se Se Se Pd Pd Pd Pd Se Se Pd Pd Se Se Pd Pd Pd Pd Se Se Se Se Pd Pd Se Se Se Se Pd Pd Pd Pd Se Se Pd Pd Se Se Pd Pd Pd Pd Se Se Se Se Pd Pd Se Se Se Se Pd Pd Pd Pd Se Se Pd Ti Si Si Ti Si Si Ti Si Si Ti Si Si Ti Si Si Ti Si Si Ti Si Si Ti Si Si Ti Si Si Ti Si Si Ti Si Si Ti Si Si Ti Si Si Ti Si Si Ti Si Si Ti Si Si Ti Si Si Ti Si Si Ti Si Si Ti Si Si Ti Si Si Ti Si Si Ti Si Si Ti Si Si Ti Si Si Ti Si Si Ti Si Si Ti Si Si Ti Si Si Ti Si Si Ti Si Si Ti Si Si Ti Si Si Ti Si Si Ti Si Si Ti Si Si Ti Si Si Ti Si Si Ti Si Si Ti Si Si Ti Si Si Ti Si Si Ti Si Si Ti Si Si Ti Si Si Ti Si Si Ti Si Si Ti Si Si Ti Si Si", "substrate_atoms": 192, "positions_from_the_learned_potential_A": [[0.0, 9.28, 7.16], [1.78, 7.22, 6.91], [-1.78, 18.87, 6.91], [3.51, 8.94, 7.45], [-3.51, 17.19, 7.77], [-4.94, 13.18, 7.85], [-2.09, 13.18, 7.85], [-1.68, 15.55, 7.71], [1.68, 3.9, 7.71], [5.19, 10.66, 7.85], [1.84, 10.66, 7.85], [0.0, 7.15, 8.68], [-0.0, 4.35, 9.47], [-5.25, 12.79, 10.21], [-1.78, 12.78, 10.21], [1.63, 7.89, 10.36], [-1.63, 19.54, 10.36], [5.14, 10.36, 10.31], [1.88, 10.36, 10.31], [3.51, 6.34, 10.58], [-3.51, 14.37, 10.69], [-1.9, 16.19, 11.08], [1.9, 4.54, 11.08], [0.0, 1.66, 11.72], [-0.0, 7.48, 12.15], [5.09, 10.37, 12.79], [1.93, 10.37, 12.79], [3.51, 8.52, 13.19], [-3.51, 12.17, 13.34], [1.76, 4.51, 13.54], [-1.76, 16.16, 13.54], [-5.44, 13.71, 13.57], [-1.58, 13.71, 13.57], [-1.76, 18.6, 13.73], [1.76, 6.95, 13.73], [0.0, 10.14, 14.32], [-0.0, 1.51, 15.38], [1.76, 4.7, 15.97], [-1.76, 16.35, 15.97], [5.44, 9.59, 16.13], [1.58, 9.59, 16.13], [-1.76, 18.79, 16.16], [1.76, 7.14, 16.16], [3.51, 11.12, 16.36], [-3.51, 14.78, 16.51], [-5.09, 12.93, 16.91], [-1.93, 12.93, 16.91], [0.0, 4.16, 17.55], [0.0, 9.99, 17.98], [1.93, 7.1, 18.61], [-1.93, 18.75, 18.61], [3.51, 8.95, 19.01], [-3.51, 16.95, 19.16], [-5.27, 12.96, 19.36], [-1.76, 12.96, 19.36], [-1.58, 15.41, 19.39], [1.58, 3.76, 19.39], [5.27, 10.52, 19.55], [1.76, 10.52, 19.55], [0.0, 7.34, 20.15], [-0.0, 4.31, 21.2], [-5.27, 12.77, 21.8], [-1.76, 12.77, 21.8], [1.58, 7.89, 21.95], [-1.58, 19.54, 21.95], [5.27, 10.33, 21.99], [1.76, 10.33, 21.99], [3.51, 6.35, 22.19], [-3.51, 14.35, 22.33], [-1.93, 16.19, 22.74], [1.93, 4.54, 22.74], [0.0, 1.66, 23.37], [-0.02, 7.44, 23.82], [5.12, 10.31, 24.44], [1.88, 10.31, 24.46], [3.49, 8.49, 24.9], [-3.52, 12.12, 24.92], [1.78, 4.45, 25.13], [-2.04, 16.27, 25.15], [-5.4, 13.66, 25.12], [-1.77, 13.84, 24.94], [-1.73, 18.67, 25.4], [1.72, 6.87, 25.42], [0.04, 10.0, 26.1], [-0.17, 1.5, 26.76], [1.06, 4.21, 27.46], [-2.66, 16.72, 27.48], [5.6, 9.77, 27.83], [1.72, 8.96, 27.93], [-2.09, 19.11, 27.92], [1.6, 6.53, 28.02], [3.45, 10.84, 28.05], [-4.08, 15.43, 29.12], [-5.4, 12.64, 28.31], [-2.19, 13.19, 27.97], [-1.23, 4.39, 28.16], [0.0, 20.92, 7.16], [1.78, 18.87, 6.91], [-1.78, 7.22, 6.91], [-3.51, 8.94, 7.45], [3.52, 17.19, 7.77], [2.09, 13.18, 7.85], [4.93, 13.18, 7.85], [-1.68, 3.9, 7.71], [1.68, 15.55, 7.71], [-1.84, 10.66, 7.85], [-5.18, 10.66, 7.85], [0.0, 18.79, 8.68], [-0.0, 16.0, 9.47], [1.78, 12.79, 10.21], [5.25, 12.78, 10.21], [1.63, 19.54, 10.36], [-1.63, 7.89, 10.36], [-1.88, 10.36, 10.31], [-5.14, 10.36, 10.31], [-3.51, 6.34, 10.58], [3.51, 14.37, 10.69], [-1.9, 4.54, 11.08], [1.9, 16.19, 11.08], [-0.0, 13.31, 11.72], [0.0, 19.13, 12.15], [-1.93, 10.37, 12.79], [-5.09, 10.37, 12.79], [-3.51, 8.52, 13.19], [3.51, 12.17, 13.34], [1.76, 16.16, 13.54], [-1.76, 4.51, 13.54], [1.58, 13.71, 13.57], [5.44, 13.71, 13.57], [-1.76, 6.95, 13.73], [1.76, 18.6, 13.73], [0.0, 21.78, 14.32], [0.0, 13.16, 15.38], [1.76, 16.35, 15.97], [-1.76, 4.7, 15.97], [-1.58, 9.59, 16.13], [-5.44, 9.59, 16.13], [-1.76, 7.14, 16.16], [1.76, 18.79, 16.16], [-3.51, 11.12, 16.36], [3.51, 14.78, 16.51], [1.93, 12.93, 16.91], [5.09, 12.93, 16.91], [0.0, 15.81, 17.55], [0.0, 21.64, 17.98], [1.93, 18.75, 18.61], [-1.93, 7.1, 18.61], [-3.51, 8.95, 19.01], [3.51, 16.95, 19.16], [1.76, 12.96, 19.36], [5.27, 12.96, 19.36], [-1.58, 3.76, 19.39], [1.58, 15.41, 19.39], [-1.76, 10.52, 19.55], [-5.27, 10.52, 19.55], [0.0, 18.99, 20.15], [0.0, 15.96, 21.2], [1.76, 12.77, 21.8], [5.27, 12.77, 21.8], [1.58, 19.54, 21.95], [-1.58, 7.89, 21.95], [-1.76, 10.33, 21.99], [-5.27, 10.33, 21.99], [-3.51, 6.35, 22.19], [3.51, 14.35, 22.33], [-1.93, 4.54, 22.74], [1.93, 16.19, 22.74], [-0.0, 13.31, 23.37], [0.01, 19.11, 23.8], [-1.9, 10.29, 24.5], [-5.06, 10.31, 24.44], [-3.53, 8.47, 24.97], [3.5, 12.09, 24.93], [1.97, 16.18, 25.23], [-2.07, 4.53, 25.26], [1.69, 13.71, 25.11], [5.28, 13.76, 25.04], [-1.76, 6.92, 25.49], [1.65, 18.59, 25.52], [0.1, 21.84, 26.02], [-0.19, 13.04, 26.61], [0.43, 15.36, 27.73], [3.48, 16.57, 27.55], [-1.45, 9.49, 27.98], [-5.25, 9.61, 27.84], [-2.28, 7.15, 28.03], [0.99, 18.94, 28.11], [-3.35, 11.08, 28.29], [2.67, 14.29, 28.3], [1.31, 12.13, 28.29], [4.91, 12.96, 28.18], [-0.75, 17.03, 29.14], [2.5, 8.04, 40.89], [-2.01, 15.61, 41.09], [2.01, 5.46, 40.95], [-3.97, 15.43, 39.18], [0.67, 7.76, 39.16], [3.51, 6.34, 39.22], [2.51, 8.03, 37.37], [-2.18, 15.75, 37.39], [2.02, 5.48, 37.39], [-3.99, 15.44, 35.62], [0.68, 7.75, 35.62], [3.52, 6.34, 35.62], [2.5, 8.03, 33.85], [-2.17, 15.74, 33.84], [2.03, 5.48, 33.83], [-3.98, 15.42, 32.08], [0.64, 7.8, 32.01], [3.5, 6.37, 31.99], [2.43, 8.22, 30.24], [-2.06, 15.54, 30.31], [1.96, 5.64, 30.27], [-2.52, 13.04, 40.89], [-0.01, 8.95, 41.09], [-3.01, 10.45, 40.95], [-1.96, 8.77, 39.18], [-4.35, 12.75, 39.16], [-1.5, 11.33, 39.22], [-2.51, 13.02, 37.37], [-0.17, 9.1, 37.39], [-3.0, 10.47, 37.39], [-1.98, 8.78, 35.62], [-4.34, 12.74, 35.62], [-1.5, 11.33, 35.62], [-2.53, 13.03, 33.86], [-0.14, 9.07, 33.85], [-3.02, 10.48, 33.85], [-1.97, 8.76, 32.14], [-4.39, 12.72, 32.0], [-1.5, 11.32, 32.12], [-2.43, 12.98, 30.37], [-0.21, 9.12, 30.13], [-2.98, 10.39, 30.47], [-0.51, 6.38, 40.89], [-5.03, 13.94, 41.09], [-1.0, 3.79, 40.95], [0.04, 2.11, 39.18], [-2.34, 6.09, 39.16], [0.5, 4.68, 39.22], [-0.5, 6.36, 37.37], [-5.19, 14.09, 37.39], [-0.99, 3.82, 37.39], [0.03, 2.12, 35.62], [-2.33, 6.08, 35.62], [0.51, 4.68, 35.62], [-0.49, 6.38, 33.84], [-5.17, 14.06, 33.83], [-0.99, 3.85, 33.86], [-0.01, 2.1, 32.11], [-2.32, 6.09, 32.04], [0.51, 4.74, 32.02], [-0.54, 6.44, 30.24], [-5.45, 13.96, 30.25], [-0.9, 3.76, 30.35], [-5.53, 11.37, 40.89], [-3.02, 7.29, 41.09], [1.0, 20.43, 40.95], [2.05, 18.75, 39.18], [-0.33, 22.73, 39.16], [-4.51, 9.67, 39.22], [-5.52, 11.36, 37.37], [-3.18, 7.43, 37.39], [1.02, 20.46, 37.39], [2.03, 18.76, 35.62], [-0.32, 22.72, 35.62], [-4.51, 9.67, 35.62], [-5.53, 11.36, 33.85], [-3.15, 7.4, 33.86], [1.0, 20.46, 33.86], [2.09, 18.76, 32.16], [-0.35, 22.68, 32.13], [-4.56, 9.62, 32.05], [-5.63, 11.21, 30.31], [-3.08, 7.44, 30.23], [0.95, 20.26, 30.19], [3.51, 16.36, 40.89], [6.02, 12.28, 41.09], [3.01, 13.78, 40.95], [4.06, 12.1, 39.18], [1.68, 16.08, 39.16], [4.52, 14.66, 39.22], [3.51, 16.35, 37.37], [5.85, 12.42, 37.39], [3.02, 13.8, 37.39], [4.04, 12.11, 35.62], [1.68, 16.07, 35.62], [4.52, 14.66, 35.62], [3.5, 16.37, 33.85], [5.87, 12.41, 33.87], [3.02, 13.83, 33.85], [4.08, 12.12, 32.17], [1.67, 16.15, 31.98], [4.55, 14.72, 32.06], [3.59, 16.39, 30.18], [5.89, 12.3, 30.26], [3.06, 13.77, 30.5], [5.51, 9.71, 40.89], [1.0, 17.27, 41.09], [-2.01, 18.77, 40.95], [-0.96, 17.09, 39.18], [3.68, 9.42, 39.16], [-0.5, 19.65, 39.22], [5.52, 9.69, 37.37], [0.84, 17.42, 37.39], [-1.99, 18.79, 37.39], [-0.98, 17.1, 35.62], [3.69, 9.41, 35.62], [-0.5, 19.65, 35.62], [5.5, 9.68, 33.88], [0.84, 17.39, 33.84], [-1.99, 18.78, 33.84], [-0.96, 17.08, 32.08], [3.7, 9.41, 32.09], [-0.5, 19.64, 32.05], [5.49, 9.73, 30.31], [1.31, 17.61, 30.05], [-1.99, 18.81, 30.3], [0.49, 14.7, 40.89], [3.0, 10.61, 41.09], [0.0, 12.11, 40.95], [1.05, 10.43, 39.18], [-1.34, 14.41, 39.16], [1.51, 13.0, 39.22], [0.5, 14.68, 37.37], [2.84, 10.76, 37.39], [0.01, 12.14, 37.39], [1.03, 10.44, 35.62], [-1.33, 14.4, 35.62], [1.51, 13.0, 35.62], [0.51, 14.7, 33.87], [2.85, 10.74, 33.86], [0.01, 12.15, 33.87], [1.04, 10.43, 32.1], [-1.26, 14.36, 32.11], [1.47, 13.01, 32.07], [0.54, 14.71, 30.25], [2.96, 10.82, 30.36], [0.04, 12.05, 30.33]], "relaxed_positions_A": [[0.0, 9.28, 7.16], [1.78, 7.22, 6.91], [-1.78, 18.87, 6.91], [3.51, 8.94, 7.45], [-3.51, 17.19, 7.77], [-4.94, 13.18, 7.85], [-2.09, 13.18, 7.85], [-1.68, 15.55, 7.71], [1.68, 3.9, 7.71], [5.19, 10.66, 7.85], [1.84, 10.66, 7.85], [0.0, 7.15, 8.68], [-0.0, 4.35, 9.47], [-5.25, 12.79, 10.21], [-1.78, 12.78, 10.21], [1.63, 7.89, 10.36], [-1.63, 19.54, 10.36], [5.14, 10.36, 10.31], [1.88, 10.36, 10.31], [3.51, 6.34, 10.58], [-3.51, 14.37, 10.69], [-1.9, 16.19, 11.08], [1.9, 4.54, 11.08], [0.0, 1.66, 11.72], [0.0, 7.48, 12.15], [5.09, 10.37, 12.79], [1.93, 10.37, 12.79], [3.51, 8.52, 13.19], [-3.51, 12.17, 13.34], [1.76, 4.51, 13.54], [-1.76, 16.16, 13.54], [-5.44, 13.71, 13.57], [-1.58, 13.71, 13.57], [-1.76, 18.6, 13.73], [1.76, 6.95, 13.73], [0.0, 10.14, 14.32], [0.0, 1.51, 15.38], [1.76, 4.7, 15.97], [-1.76, 16.35, 15.97], [5.44, 9.59, 16.13], [1.58, 9.59, 16.13], [-1.76, 18.79, 16.16], [1.76, 7.14, 16.16], [3.51, 11.12, 16.36], [-3.51, 14.78, 16.51], [-5.09, 12.93, 16.91], [-1.93, 12.93, 16.91], [0.0, 4.16, 17.55], [0.0, 9.99, 17.98], [1.93, 7.1, 18.61], [-1.93, 18.75, 18.61], [3.51, 8.95, 19.01], [-3.51, 16.95, 19.16], [-5.27, 12.96, 19.36], [-1.76, 12.96, 19.36], [-1.58, 15.41, 19.39], [1.58, 3.76, 19.39], [5.27, 10.52, 19.55], [1.76, 10.52, 19.55], [0.0, 7.34, 20.15], [0.0, 4.31, 21.2], [-5.27, 12.77, 21.8], [-1.76, 12.77, 21.8], [1.58, 7.89, 21.95], [-1.58, 19.54, 21.95], [5.27, 10.33, 21.99], [1.76, 10.33, 21.99], [3.51, 6.35, 22.19], [-3.51, 14.35, 22.33], [-1.93, 16.19, 22.74], [1.93, 4.54, 22.74], [0.0, 1.66, 23.37], [-0.03, 7.44, 23.83], [5.11, 10.31, 24.43], [1.87, 10.3, 24.46], [3.48, 8.49, 24.88], [-3.51, 12.12, 24.88], [1.78, 4.45, 25.14], [-2.03, 16.28, 25.17], [-5.4, 13.67, 25.12], [-1.76, 13.85, 24.96], [-1.74, 18.68, 25.4], [1.7, 6.87, 25.43], [0.06, 9.96, 26.17], [-0.15, 1.49, 26.77], [1.06, 4.22, 27.48], [-2.69, 16.78, 27.48], [5.57, 9.83, 27.8], [1.85, 8.98, 27.81], [-2.07, 19.17, 27.95], [1.53, 6.56, 28.04], [3.44, 10.94, 28.04], [-4.07, 15.39, 29.13], [-5.36, 12.66, 28.32], [-2.2, 13.24, 28.01], [-1.24, 4.43, 28.19], [0.0, 20.92, 7.16], [1.78, 18.87, 6.91], [-1.78, 7.22, 6.91], [-3.51, 8.94, 7.45], [3.52, 17.19, 7.77], [2.09, 13.18, 7.85], [4.93, 13.18, 7.85], [-1.68, 3.9, 7.71], [1.68, 15.55, 7.71], [-1.84, 10.66, 7.85], [-5.18, 10.66, 7.85], [0.0, 18.79, 8.68], [-0.0, 16.0, 9.47], [1.78, 12.79, 10.21], [5.25, 12.78, 10.21], [1.63, 19.54, 10.36], [-1.63, 7.89, 10.36], [-1.88, 10.36, 10.31], [-5.14, 10.36, 10.31], [-3.51, 6.34, 10.58], [3.51, 14.37, 10.69], [-1.9, 4.54, 11.08], [1.9, 16.19, 11.08], [0.0, 13.31, 11.72], [0.0, 19.13, 12.15], [-1.93, 10.37, 12.79], [-5.09, 10.37, 12.79], [-3.51, 8.52, 13.19], [3.51, 12.17, 13.34], [1.76, 16.16, 13.54], [-1.76, 4.51, 13.54], [1.58, 13.71, 13.57], [5.44, 13.71, 13.57], [-1.76, 6.95, 13.73], [1.76, 18.6, 13.73], [0.0, 21.78, 14.32], [0.0, 13.16, 15.38], [1.76, 16.35, 15.97], [-1.76, 4.7, 15.97], [-1.58, 9.59, 16.13], [-5.44, 9.59, 16.13], [-1.76, 7.14, 16.16], [1.76, 18.79, 16.16], [-3.51, 11.12, 16.36], [3.51, 14.78, 16.51], [1.93, 12.93, 16.91], [5.09, 12.93, 16.91], [0.0, 15.81, 17.55], [0.0, 21.64, 17.98], [1.93, 18.75, 18.61], [-1.93, 7.1, 18.61], [-3.51, 8.95, 19.01], [3.51, 16.95, 19.16], [1.76, 12.96, 19.36], [5.27, 12.96, 19.36], [-1.58, 3.76, 19.39], [1.58, 15.41, 19.39], [-1.76, 10.52, 19.55], [-5.27, 10.52, 19.55], [0.0, 18.99, 20.15], [0.0, 15.96, 21.2], [1.76, 12.77, 21.8], [5.27, 12.77, 21.8], [1.58, 19.54, 21.95], [-1.58, 7.89, 21.95], [-1.76, 10.33, 21.99], [-5.27, 10.33, 21.99], [-3.51, 6.35, 22.19], [3.51, 14.35, 22.33], [-1.93, 4.54, 22.74], [1.93, 16.19, 22.74], [0.0, 13.31, 23.37], [0.02, 19.1, 23.8], [-1.89, 10.28, 24.51], [-5.05, 10.29, 24.43], [-3.53, 8.45, 24.99], [3.49, 12.09, 24.94], [1.95, 16.17, 25.23], [-2.03, 4.53, 25.27], [1.68, 13.7, 25.13], [5.28, 13.76, 25.06], [-1.75, 6.92, 25.53], [1.64, 18.58, 25.53], [0.1, 21.86, 26.02], [-0.2, 13.08, 26.65], [0.4, 15.44, 27.67], [3.47, 16.63, 27.59], [-1.43, 9.47, 28.02], [-5.28, 9.64, 27.83], [-2.25, 7.14, 28.09], [0.96, 18.97, 28.16], [-3.33, 11.08, 28.34], [2.62, 14.36, 28.28], [1.28, 12.18, 28.32], [4.92, 13.0, 28.19], [-0.75, 17.04, 29.17], [2.51, 8.02, 40.98], [-2.01, 15.58, 41.18], [2.01, 5.44, 41.04], [-3.97, 15.4, 39.27], [0.68, 7.74, 39.25], [3.52, 6.32, 39.31], [2.51, 8.01, 37.46], [-2.17, 15.73, 37.48], [2.02, 5.46, 37.48], [-3.98, 15.41, 35.71], [0.68, 7.72, 35.71], [3.52, 6.32, 35.71], [2.5, 8.01, 33.91], [-2.15, 15.7, 33.9], [2.04, 5.46, 33.89], [-3.96, 15.39, 32.12], [0.65, 7.77, 32.07], [3.49, 6.34, 32.01], [2.37, 8.2, 30.23], [-2.07, 15.55, 30.33], [1.98, 5.61, 30.26], [-2.51, 13.01, 40.98], [-0.0, 8.93, 41.18], [-3.01, 10.43, 41.04], [-1.96, 8.75, 39.27], [-4.34, 12.73, 39.25], [-1.5, 11.31, 39.31], [-2.51, 13.0, 37.46], [-0.16, 9.07, 37.48], [-2.99, 10.45, 37.48], [-1.98, 8.76, 35.71], [-4.34, 12.72, 35.71], [-1.5, 11.31, 35.71], [-2.52, 13.01, 33.91], [-0.12, 9.04, 33.93], [-3.01, 10.45, 33.92], [-1.94, 8.73, 32.19], [-4.4, 12.7, 32.05], [-1.49, 11.27, 32.15], [-2.44, 12.97, 30.41], [-0.19, 9.07, 30.2], [-3.0, 10.36, 30.5], [-0.51, 6.36, 40.98], [-5.02, 13.92, 41.18], [-1.0, 3.77, 41.04], [0.05, 2.09, 39.27], [-2.34, 6.07, 39.25], [0.51, 4.65, 39.31], [-0.5, 6.34, 37.46], [-5.18, 14.07, 37.48], [-0.99, 3.8, 37.48], [0.03, 2.1, 35.71], [-2.33, 6.06, 35.71], [0.51, 4.66, 35.71], [-0.49, 6.36, 33.91], [-5.16, 14.03, 33.9], [-0.97, 3.81, 33.92], [0.01, 2.09, 32.15], [-2.31, 6.08, 32.09], [0.52, 4.71, 32.04], [-0.53, 6.42, 30.28], [-5.44, 13.95, 30.3], [-0.91, 3.76, 30.37], [-5.52, 11.35, 40.98], [-3.01, 7.26, 41.18], [1.01, 20.41, 41.04], [2.06, 18.73, 39.27], [-0.33, 22.71, 39.25], [-4.51, 9.65, 39.31], [-5.52, 11.33, 37.46], [-3.18, 7.41, 37.48], [1.02, 20.44, 37.48], [2.04, 18.74, 35.71], [-0.32, 22.7, 35.71], [-4.51, 9.65, 35.71], [-5.55, 11.34, 33.91], [-3.13, 7.37, 33.93], [1.01, 20.43, 33.92], [2.11, 18.72, 32.2], [-0.37, 22.68, 32.14], [-4.56, 9.59, 32.1], [-5.62, 11.18, 30.33], [-3.05, 7.44, 30.28], [1.0, 20.22, 30.24], [3.51, 16.34, 40.98], [6.02, 12.26, 41.18], [3.01, 13.76, 41.04], [4.06, 12.08, 39.27], [1.68, 16.06, 39.25], [4.52, 14.64, 39.31], [3.51, 16.33, 37.46], [5.86, 12.4, 37.48], [3.03, 13.78, 37.48], [4.05, 12.09, 35.71], [1.69, 16.04, 35.71], [4.53, 14.64, 35.71], [3.5, 16.35, 33.9], [5.88, 12.36, 33.94], [3.02, 13.79, 33.9], [4.08, 12.08, 32.18], [1.66, 16.13, 32.0], [4.56, 14.69, 32.1], [3.62, 16.39, 30.24], [5.91, 12.3, 30.27], [3.07, 13.8, 30.51], [5.52, 9.69, 40.98], [1.0, 17.25, 41.18], [-2.0, 18.75, 41.04], [-0.96, 17.07, 39.27], [3.69, 9.4, 39.25], [-0.5, 19.63, 39.31], [5.52, 9.67, 37.46], [0.84, 17.4, 37.48], [-1.99, 18.77, 37.48], [-0.97, 17.08, 35.71], [3.69, 9.39, 35.71], [-0.49, 19.63, 35.71], [5.5, 9.67, 33.93], [0.87, 17.35, 33.91], [-1.99, 18.75, 33.89], [-0.96, 17.08, 32.12], [3.69, 9.37, 32.11], [-0.5, 19.63, 32.07], [5.49, 9.71, 30.29], [1.31, 17.6, 30.1], [-2.01, 18.79, 30.31], [0.5, 14.68, 40.98], [3.01, 10.59, 41.18], [0.0, 12.09, 41.04], [1.05, 10.41, 39.27], [-1.33, 14.39, 39.25], [1.51, 12.97, 39.31], [0.5, 14.66, 37.46], [2.85, 10.74, 37.48], [0.02, 12.12, 37.48], [1.03, 10.42, 35.71], [-1.32, 14.38, 35.71], [1.52, 12.98, 35.71], [0.5, 14.69, 33.91], [2.88, 10.69, 33.92], [0.03, 12.12, 33.92], [1.05, 10.4, 32.13], [-1.27, 14.36, 32.13], [1.48, 12.98, 32.09], [0.53, 14.69, 30.25], [2.97, 10.76, 30.36], [0.03, 12.03, 30.37]], "largest_force_eV_per_A": 0.042}, "notes_on_the_results": {"warnings": ["Alone, the slab of PdSe has states deep in its gap, as a face that isn't fully reconstructed does. Its bare levels, the dipole and the work may therefore be far from a real surface's, and so may the line-up where the crystals hardly bond.", "The Fermi level has reached r²SCAN's own conduction band, whose carriers hold it back, so the barriers are less sure. The edges are read just behind the relaxed atoms.", "The joined cell has rearranged, moving an atom of Se in PdSe by 1.8 Å, and another search could end elsewhere."]}, "run_times": ["structure search with the learned potential PET-MAD and D3 (339 atoms): 1,188 s on 16 vCPUs (AMD EPYC).", "r²SCAN+rVV10 potentials and edges of a bulk crystal in our DFT code (48 atoms): 15 s on 16 vCPUs (AMD EPYC).", "HSE06 band edges of a bulk crystal in our DFT code (48 atoms): 32 s on 60 vCPUs (AMD EPYC).", "r²SCAN+rVV10 relaxation of a slab in our DFT code, 2 runs (339 atoms): 1,458 to 1,770 s each on 60 vCPUs (Intel Xeon).", "r²SCAN+rVV10 single point of a slab in our DFT code, 2 runs (339 atoms): 355 to 438 s each on 60 vCPUs (Intel Xeon).", "r²SCAN+rVV10 relaxation of a slab in our DFT code, 3 runs (147 to 192 atoms): 281 to 2,815 s each on 16 vCPUs (Intel Xeon).", "r²SCAN+rVV10 single point of a slab in our DFT code, 3 runs (147 to 192 atoms): 91 to 478 s each on 16 vCPUs (Intel Xeon).", "r²SCAN+rVV10 relaxation of a slab in our DFT code, with no result as it stopped with an error, 4 runs: 538 to 1,020 s each on 16 vCPUs (Intel Xeon).", "r²SCAN+rVV10 single point of a slab in our DFT code, with no result as it stopped with an error, 4 runs: 616 to 889 s each on 16 vCPUs (Intel Xeon)."]}